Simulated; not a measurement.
{"subject": "Segregation of P to the Σ13 (431)[-111] symmetric tilt boundary of Cu (fcc)", "series": ["Guests at the Σ13 (431)[-111] symmetric tilt boundary of Cu (fcc), in which the guest changes", "P at the grain boundaries of Cu (fcc), in which the boundary changes", "P at the Σ13 (431)[-111] symmetric tilt boundary of fcc metals, in which the host changes"], "method": "Plane-wave PAW r²SCAN, at a cutoff of 450 eV, with no spin–orbit coupling, zero-point energy or entropy. The periodic cell has 204 sites and one guest for every 0.98 nm² of the boundary, 9.8 Å from its images. Its size is fixed, and its second boundary, whose atoms are held, is 12.2 Å away. The learned potential PET-MAD proposed forms at the boundary from 72 starts. r²SCAN relaxed 8 of those forms, mostly the likeliest to be lowest. The perfect crystal, in a cell of 108 sites, was searched likewise. The starts had the guest both on sites and in holes, and an atom that it replaces goes to the perfect crystal. A guest beside a vacancy wasn't tried, and a large one may lie lower there. Relaxations ran to 0.015 eV/Å, looser than the program's default, on 4 k-points with a Gaussian smearing of 0.25 eV. Each energy is a single point on 25 k-points, at a smearing of 0.15 eV, with a search for lower electronic states, extrapolated to no smearing. In those the program solves a few k-points and interpolates to the rest, which isn't its default, and the search's trials take a coarser mesh. The other cells' meshes are about as dense. The other methods are such single points on r²SCAN's lowest structures, scaled to their own volume of Cu: PBEsol (360 eV, lengths × 0.9964) and RPBE (360 eV, lengths × 1.0269). Neighbours are an element's atoms up to 1.25 times as far as its nearest. A segregation energy is a form's energy less that of the guest's lowest form in the perfect crystal, so a negative one means that the boundary binds it. Whether the guest would dissolve or precipitate isn't tested.", "known_errors": "In our tests on 14 cases in metals, twice the area moved the lowest segregation energy by 0.04 eV on average (6% of the mean size, and at most 0.20 eV), and the change in the work of separation by 0.05 eV on average (5% of the mean size, and at most 0.39 eV). Harder searches on other potentials found a form over 0.05 eV lower, in the bulk or at the boundary, in none of 40 random cases, and on the faces in 1 of 40.", "lab_check": "This sort missed its lab check, of segregation energies in metals. Differences between guests' enthalpies in one metal were off by 0.43 eV, or 139% of their measured size. The median of three of our higher-energy boundaries stood for a polycrystal. Ours is the lowest site's energy at 0 K, while a measurement is made hot, and averages over many sites.", "clean_boundary": {"method": "r²SCAN", "crystal": "fcc", "sigma": 13, "disorientation_deg": 27.8, "energy_J_m2": 0.94, "excess_volume_A": 0.28, "work_of_separation_J_m2": 2.81, "roomiest_hole_radius_A": 1.92, "roomiest_hole_radius_in_the_bulk_A": 1.79, "repeat_in_coincidence_cells": 1, "found_by": "A search of 692 trials on interatomic potentials, ranked by the learned PET-MAD, varied the grains' slide, the boundary's number of atoms and its repeat, at the crystal's composition. r²SCAN relaxed the lowest candidates, and this is the lowest of those that ended soundly, or the simplest that ties with it. Another form lies within 3% of its energy."}, "in_the_perfect_crystal": [{"form": "in place of Cu", "r²SCAN": {"site_without_the_guest": {"neighbours": "12 Cu at a mean 2.53 Å", "Voronoi_volume_A3": 11.4}, "guest_to_neighbours_A": {"Cu": [2.53, 2.53, 2.53, 2.53, 2.53, 2.53, 2.53, 2.53, 2.53, 2.53, 2.53, 2.53]}, "guest_Voronoi_volume_A3": 11.4, "largest_move_of_the_host_A": 0.03, "guest_Bader_charge_e": -0.57}}], "at_the_boundary": [{"form": "in place of Cu, on the plane", "such_places_per_nm2": 3.07, "r²SCAN": {"site_without_the_guest": {"neighbours": "9 Cu at a mean 2.42 Å", "Voronoi_volume_A3": 11.4}, "guest_to_neighbours_A": {"Cu": [2.22, 2.23, 2.35, 2.36, 2.41, 2.41, 2.48, 2.49, 2.5]}, "guest_Voronoi_volume_A3": 10.9, "largest_move_of_the_host_A": 0.1, "guest_Bader_charge_e": -0.57, "segregation_energy_eV": -0.87}}, {"form": "interstitial, 1.2 Å from the plane", "such_places_per_nm2": 6.14, "r²SCAN": {"nearest_site_of_the_clean_cell_A": 1.26, "guest_to_neighbours_A": {"Cu": [2.17, 2.24, 2.28, 2.4, 2.41, 2.43, 2.44, 2.48, 2.53]}, "guest_Voronoi_volume_A3": 10.7, "largest_move_of_the_host_A": 0.99, "guest_Bader_charge_e": -0.54, "segregation_energy_eV": -0.64}}, {"form": "in place of Cu, 2.2 Å from the plane", "such_places_per_nm2": 6.14, "r²SCAN": {"site_without_the_guest": {"neighbours": "10 Cu at a mean 2.49 Å", "Voronoi_volume_A3": 11.7}, "guest_to_neighbours_A": {"Cu": [2.21, 2.31, 2.35, 2.36, 2.38, 2.46, 2.46, 2.52, 2.56]}, "guest_Voronoi_volume_A3": 11.2, "largest_move_of_the_host_A": 0.32, "guest_Bader_charge_e": -0.54, "segregation_energy_eV": -0.58}}, {"form": "in place of Cu, 1.2 Å from the plane", "such_places_per_nm2": 6.14, "r²SCAN": {"site_without_the_guest": {"neighbours": "11 Cu at a mean 2.50 Å", "Voronoi_volume_A3": 11.5}, "guest_to_neighbours_A": {"Cu": [2.29, 2.32, 2.39, 2.39, 2.46, 2.49, 2.52, 2.53, 2.57, 2.58]}, "guest_Voronoi_volume_A3": 11.3, "largest_move_of_the_host_A": 0.43, "guest_Bader_charge_e": -0.57, "segregation_energy_eV": -0.47}}, {"form": "in place of Cu, on the plane", "such_places_per_nm2": 3.07, "r²SCAN": {"site_without_the_guest": {"neighbours": "11 Cu at a mean 2.50 Å", "Voronoi_volume_A3": 11.4}, "guest_to_neighbours_A": {"Cu": [2.4, 2.41, 2.41, 2.42, 2.42, 2.46, 2.47, 2.49, 2.52, 2.65, 2.68]}, "guest_Voronoi_volume_A3": 11.1, "largest_move_of_the_host_A": 0.14, "guest_Bader_charge_e": -0.6, "segregation_energy_eV": -0.4}}, {"form": "interstitial, on the plane", "such_places_per_nm2": 3.07, "r²SCAN": {"nearest_site_of_the_clean_cell_A": 1.8, "guest_to_neighbours_A": {"Cu": [2.19, 2.2, 2.24, 2.26, 2.27, 2.3, 2.45, 2.48]}, "guest_Voronoi_volume_A3": 9.9, "largest_move_of_the_host_A": 0.51, "guest_Bader_charge_e": -0.56, "segregation_energy_eV": -0.33}}, {"form": "in place of Cu, 0.9 Å from the plane (the roomiest site)", "such_places_per_nm2": 3.07, "r²SCAN": {"site_without_the_guest": {"neighbours": "13 Cu at a mean 2.74 Å", "Voronoi_volume_A3": 13.7}, "guest_off_that_site_A": 0.96, "guest_to_neighbours_A": {"Cu": [2.35, 2.36, 2.37, 2.43, 2.46, 2.48, 2.49, 2.54, 2.72]}, "guest_Voronoi_volume_A3": 13.2, "largest_move_of_the_host_A": 0.1, "guest_Bader_charge_e": -0.52, "segregation_energy_eV": -0.18}}, {"form": "in place of Cu, 3.5 Å from the plane (the tightest site)", "such_places_per_nm2": 6.14, "r²SCAN": {"site_without_the_guest": {"neighbours": "12 Cu at a mean 2.52 Å", "Voronoi_volume_A3": 11.3}, "guest_to_neighbours_A": {"Cu": [2.37, 2.43, 2.44, 2.45, 2.46, 2.46, 2.48, 2.57, 2.58, 2.6, 2.64, 2.84]}, "guest_Voronoi_volume_A3": 11.2, "largest_move_of_the_host_A": 0.19, "guest_Bader_charge_e": -0.56, "segregation_energy_eV": -0.11}}], "lowest_form": {"segregation_energy_eV": {"r²SCAN": -0.87, "PBEsol": -0.83, "RPBE": -0.77}, "agreement": "The methods agree on the sign. In r²SCAN, PBEsol and RPBE the boundary binds the guest. They span 0.10 eV, or 11% of the largest."}, "cohesion": {"method": "The cell is parted at the weakest cut that was found for the clean boundary (others may be as weak) by 13 Å of vacuum, with a dipole correction, and relaxed. The change in the work of separation is the guest's energy on the faces less that in its lowest form at the boundary (Rice and Wang's measure), so a positive one strengthens it and a negative one embrittles it. This is ideal brittle parting, with no plasticity, and it matters only as far as the guest gathers there. r²SCAN relaxed 3 of the potential's forms on the faces.", "lab_check": "This sort passed its lab check, of the sign of a guest's effect on cohesion in metals. Most of those measurements are loose, and the size of the change is unchecked.", "with_the_guest_in_its_lowest_form_on_or_just_under_either_face": {"form": "added, 0.2 Å beyond the outermost plane of a face", "r²SCAN": {"guest_to_neighbours_A": {"Cu": [2.32, 2.34, 2.36, 2.37, 2.38, 2.42]}, "largest_move_of_the_host_A": 0.16, "guest_Bader_charge_e": -0.54, "change_in_work_function_eV": 0.12, "segregation_energy_eV": -1.58}, "change_in_work_of_separation_eV_per_guest": {"r²SCAN": -0.71, "PBEsol": -0.59, "RPBE": -0.54}, "at_this_coverage": {"r²SCAN": {"J_m2": -0.12, "percent_of_the_clean_work": -4.1}}, "agreement": "The methods agree on the sign. In r²SCAN, PBEsol and RPBE it lowers the work of separation of the boundary. They span 0.17 eV, or 24% of the largest."}, "with_the_guest_left_where_that_cut_finds_it": {"form": "in place of Cu, in the outermost plane of a face", "r²SCAN": {"site_without_the_guest": {"neighbours": "6 Cu at a mean 2.46 Å"}, "guest_to_neighbours_A": {"Cu": [2.32, 2.35, 2.35, 2.37, 2.38, 2.42]}, "largest_move_of_the_host_A": 0.14, "guest_Bader_charge_e": -0.54, "change_in_work_function_eV": 0.11, "segregation_energy_eV": -1.55}, "change_in_work_of_separation_eV_per_guest": {"r²SCAN": -0.68, "PBEsol": -0.56, "RPBE": -0.51}, "at_this_coverage": {"r²SCAN": {"J_m2": -0.11, "percent_of_the_clean_work": -4.0}}, "agreement": "The methods agree on the sign. In r²SCAN, PBEsol and RPBE it lowers the work of this parting, which isn't the easiest. They span 0.17 eV, or 25% of the largest."}}, "structure": {"about": "The lowest form at the boundary, relaxed in r²SCAN, in Å, from the guest outwards. The boundary is normal to z.", "cell": [[8.258, 5.263, 0.0], [-2.064, 10.526, 0.0], [0.0, 0.0, 24.396]], "atoms": "P 0.00 0.00 0.00; Cu -0.06 0.64 2.13; Cu -0.05 0.65 -2.13; Cu -0.10 -1.94 -1.32; Cu -0.11 -1.96 1.31; Cu 1.98 -1.36 0.00; Cu -0.08 2.41 -0.01; Cu -2.15 -0.40 -1.17; Cu -2.16 -0.41 1.16; Cu 2.23 1.14 -0.04; Cu 1.97 -0.86 2.43; Cu 1.98 -0.85 -2.44; Cu -2.15 2.01 1.65; Cu -2.14 2.02 -1.67; Cu -2.15 -2.79 -0.01; Cu -0.10 -1.25 3.79; Cu -0.09 -1.25 -3.80; Cu 2.02 1.58 3.07; Cu 2.03 1.59 -3.08; Cu 1.95 3.31 1.31; Cu -0.10 2.99 2.76; Cu 1.96 3.32 -1.32; Cu -0.09 3.00 -2.77; Cu -3.95 1.16 -0.04; Cu -2.16 0.19 3.51; Cu -2.15 0.20 -3.52; Cu 0.19 -4.14 -0.03; Cu -2.16 -2.25 -2.76; Cu -2.17 -2.26 2.75; Cu 2.03 -3.30 1.57; Cu 2.04 -3.29 -1.58; Cu 4.03 -0.42 1.17; Cu 4.04 -0.41 -1.17; Cu -2.13 3.84 0.00; Cu -4.20 -1.36 0.00; Cu -0.07 1.19 4.52; Cu -0.06 1.20 -4.53; Cu -0.04 -3.66 -3.06; Cu -0.05 -3.67 3.05; Cu 4.07 1.99 1.58; Cu 4.08 2.00 -1.60; Cu 4.06 -2.74 -0.01; Cu -4.24 -0.81 -2.40; Cu -0.11 4.80 1.16; Cu -0.10 4.81 -1.16; Cu -4.25 -0.82 2.39; Cu 1.97 -0.23 4.87; Cu 1.98 -0.23 -4.87; Cu 1.98 -2.67 4.14; Cu 1.99 -2.66 -4.15; Cu 4.03 0.19 3.52; Cu -2.15 2.61 4.15; Cu -2.14 2.62 -4.16; Cu 4.05 0.20 -3.52; Cu 4.03 -2.27 2.75; Cu 4.04 -2.27 -2.75; Cu -4.18 1.59 -3.09; Cu -4.19 1.58 3.09; Cu -2.21 4.45 2.38; Cu -2.19 4.46 -2.39; Cu -2.14 -4.61 -2.20; Cu -2.16 -4.62 2.21; Cu -2.04 -5.21 0.01; Cu 2.04 5.36 0.01; Cu 1.97 3.99 3.80; Cu 1.98 4.00 -3.81; Cu -2.16 -1.64 5.21; Cu -2.15 -1.64 -5.22; Cu -0.08 -0.64 6.26; Cu -0.08 -0.63 -6.26; Cu 1.99 2.20 5.57; Cu 2.00 2.21 -5.58; Cu -0.09 3.61 5.21; Cu 4.05 2.61 4.14; Cu -0.07 -3.06 5.57; Cu -0.08 3.62 -5.22; Cu -0.07 -3.05 -5.57; Cu -2.14 0.80 5.93; Cu -2.13 0.80 -5.94; Cu 4.06 2.62 -4.15; Cu -4.21 -0.22 -4.87; Cu -4.22 -0.23 4.87; Cu -2.12 -4.05 -4.57; Cu -2.14 -4.06 4.56; Cu -0.11 5.44 3.51; Cu -0.09 5.45 -3.51; Cu 1.97 5.88 2.22; Cu 1.99 5.89 -2.22; Cu 4.03 -1.65 5.21; Cu 4.04 -1.64 -5.21; Cu -0.07 1.80 6.97; Cu -0.06 1.80 -6.97; Cu 1.97 -2.05 6.63; Cu 1.98 -2.04 -6.63; Cu 4.05 0.80 5.93; Cu 4.06 0.80 -5.94; Cu -4.20 2.21 5.57; Cu -4.20 2.21 -5.58; Cu -0.09 -5.48 -4.86; Cu -0.10 -5.49 4.86; Cu 2.00 0.39 7.33; Cu 2.00 0.39 -7.34; Cu -2.18 -7.21 -1.33; Cu -2.19 -7.23 1.32; Cu -2.16 3.22 6.63; Cu -2.15 3.23 -6.63; Cu 1.98 -4.47 5.93; Cu 1.99 -4.46 -5.94; Cu -2.16 -6.51 -3.80; Cu -2.17 -6.52 3.80; Cu -2.15 -1.04 7.63; Cu -2.15 -1.04 -7.64; Cu 1.98 4.62 6.26; Cu 1.99 4.62 -6.27; Cu -2.13 -3.46 6.98; Cu -2.13 -3.46 -6.99; Cu -4.22 -2.05 6.63; Cu -4.21 -2.04 -6.63; Cu 1.99 6.46 4.57; Cu 2.00 6.47 -4.57; Cu -0.08 -2.45 8.06; Cu -0.08 -2.45 -8.06; Cu -4.20 0.39 7.33; Cu -4.19 0.39 -7.34; Cu -0.06 -0.03 8.68; Cu -0.06 -0.03 -8.68; Cu 4.04 -1.05 7.63; Cu 4.04 -1.04 -7.63; Cu -0.09 4.21 7.63; Cu -0.09 4.22 -7.64; Cu 1.99 2.81 8.06; Cu -2.12 1.42 8.39; Cu 1.99 2.81 -8.07; Cu -2.12 1.42 -8.39; Cu -0.07 -4.88 7.33; Cu -0.06 -4.87 -7.34; Cu -2.14 -5.90 -6.26; Cu -2.15 -5.90 6.26; Cu 4.07 1.42 8.39; Cu 1.95 -1.43 9.12; Cu 4.07 1.42 -8.40; Cu 1.95 -1.42 -9.13; Cu 2.00 -3.85 8.39; Cu 2.01 -3.84 -8.40; Cu -4.21 2.81 8.06; Cu -4.20 2.82 -8.06; Cu -0.07 2.42 9.44; Cu -0.06 2.42 -9.44; Cu 2.04 0.98 9.80; Cu 2.04 0.98 -9.81; Cu -2.13 -2.85 9.44; Cu -2.13 -2.84 -9.45; Cu 1.99 7.06 6.98; Cu -2.18 3.84 9.12; Cu 2.00 7.07 -6.99; Cu -2.17 3.84 -9.13; Cu -4.24 -1.43 9.12; Cu -4.24 -1.42 -9.13; Cu -2.14 -0.48 9.98; Cu -2.14 -0.47 -9.99; Cu 2.00 5.23 8.68; Cu 2.01 5.23 -8.69; Cu -2.13 -5.30 8.68; Cu -2.12 -5.29 -8.69; Cu 4.06 -2.85 9.44; Cu 4.07 -2.84 -9.45; Cu -4.16 0.98 9.81; Cu -4.15 0.98 -9.81; Cu -0.03 -4.28 9.80; Cu -0.03 -4.28 -9.81; Cu -0.12 -1.83 10.60; Cu -0.12 -1.83 -10.61; Cu 4.05 -0.48 9.98; Cu 4.05 -0.48 -9.99; Cu -0.06 0.59 11.03; Cu -0.06 0.59 -11.03; Cu -0.08 4.78 9.98; Cu -0.07 4.79 -9.99; Cu -2.12 2.12 10.88; Cu -2.12 2.12 -10.88; Cu 1.94 3.43 10.60; Cu 1.94 3.43 -10.61; Cu 2.01 -3.15 10.88; Cu 2.01 -3.15 -10.88; Cu 4.08 2.12 10.88; Cu 4.08 2.12 -10.88; Cu -2.13 -4.68 11.03; Cu -2.13 -4.68 -11.03; Cu 1.72 -0.98 12.20; Cu -2.22 0.09 12.20; Cu 1.98 1.54 12.20; Cu -0.11 2.92 12.20; Cu -2.17 -2.34 12.20; Cu 2.00 5.85 11.03; Cu 2.00 5.85 -11.03; Cu -0.09 -3.72 12.20; Cu 3.97 0.09 12.20; Cu -2.19 -7.09 10.60; Cu -2.19 -7.09 -10.61; Cu -4.22 1.54 12.20; Cu 4.02 -2.34 12.20; Cu -2.41 4.28 12.20; Cu -0.16 5.35 12.20; Cu 3.78 4.28 12.20"}, "run_times": ["relaxations with the learned potential PET-MAD, which propose the guest's sites, 3 runs (108 to 204 atoms): 177 to 579 s each on 16 vCPUs (AMD EPYC, Intel Xeon).", "r²SCAN relaxation, 4 runs (108 to 109 atoms): 95 to 243 s each on 8 vCPUs (AMD EPYC).", "r²SCAN single point, with a search for lower electronic states, in the DFT code (108 atoms): 354 s on 16 vCPUs (AMD EPYC).", "r²SCAN single point, with a search for lower electronic states, in the DFT code, 2 runs (108 to 204 atoms): 32 to 66 s each on one H200.", "PBEsol stresses of the perfect crystal, for its lattice, in the DFT code (1 atoms): 4 s on 16 vCPUs (AMD EPYC).", "PBEsol single point, with a search for lower electronic states, in the DFT code, 2 runs (108 atoms): 319 to 472 s each on 8 vCPUs (AMD EPYC).", "RPBE stresses of the perfect crystal, for its lattice, in the DFT code (1 atoms): 5 s on 16 vCPUs (AMD EPYC).", "RPBE single point, with a search for lower electronic states, in the DFT code, 2 runs (108 atoms): 466 to 474 s each on 8 vCPUs (AMD EPYC).", "r²SCAN relaxation, 12 runs (204 to 205 atoms): 140 to 515 s each on 16 vCPUs (AMD EPYC, AMD EPYC 9755, Intel Xeon, Intel Xeon 6975P-C, Intel Xeon Platinum 8488C).", "r²SCAN single point, with a search for lower electronic states, in the DFT code (204 atoms): 604 s on 32 vCPUs (AMD EPYC).", "r²SCAN relaxation, 5 runs (204 to 205 atoms): 12 to 22 s each on one H100.", "r²SCAN single point, with a search for lower electronic states, in the DFT code, 10 runs (204 to 205 atoms): 51 to 77 s each on one H100.", "PBEsol single point, with a search for lower electronic states, in the DFT code, 3 runs (204 to 205 atoms): 32 to 38 s each on one H100.", "PBEsol single point, with a search for lower electronic states, in the DFT code, 2 runs (204 atoms): 27 to 35 s each on one H200.", "RPBE single point, with a search for lower electronic states, in the DFT code, 3 runs (204 to 205 atoms): 33 to 55 s each on one H100.", "RPBE single point, with a search for lower electronic states, in the DFT code, 2 runs (204 atoms): 30 to 37 s each on one H200."]}